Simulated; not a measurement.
{"material": "I4/mmm TiH₂(112) on Aea2 Si₂CN₄(100)", "family": "metals on semiconductors and insulators", "design": {"substrate": "Si2CN4", "film": "TiH2", "fit": 1}, "method": "One abrupt interface between two stoichiometric slabs in vacuum, at 0 K, with the film strained to the substrate. Indices are on the axes of each space group's standard setting. Each crystal was relaxed beforehand in r²SCAN+rVV10 in VASP. The learned potential PET-MAD ranked its faces and endings, and with D3 chose the arrangement, and but for magnetic metals and some other magnets set the film's thinning and inner displacements and each slab's far face, which DFT holds as they are. r²SCAN+rVV10 in our DFT code (PAW, 480 eV, dipole correction) relaxed up to 6 Å on each side of the interface, and the same atoms of each slab alone, for up to three pairs of endings. The values are those of the pair with the highest work of separation less the cost of its two cuts, which is the potential's less what the bare slabs gain in DFT. Band edges are those of the unstrained bulk crystals in HSE06, plus any spin–orbit shift from r²SCAN in VASP, lined up by the atoms' potentials in each slab's middle, and followed to the interface along any field there.", "check_against_measurements": {"summary": "The barriers were compared with published measurements on 249 pairs, whatever face was measured and with a pair's two barriers related by its measured gap, and were 0.45 eV off for electrons and 0.53 for holes (root mean square), with the largest misses on wide gaps. Their differences between two substrates under one metal beat predicting none, though for electrons only narrowly without the gaps of over 5 eV, but those between two metals on one substrate didn't: they were 0.44 eV off against 0.38, though 70% of those measured at 0.2 eV or more had the right sign. The works were compared with those of 62 pairs, mostly from liquid drops on ceramics or glass and then raised by 28% (the median by which the solid metals' calculated surface energies exceed their liquids' measured surface tensions), and were 0.76 J/m² too high on average, most of all on nitrides, SiC and diamond, and their differences were worse than predicting none (1.04 against 0.54 J/m²). The dipole is unchecked. Where two metals' barriers were calculated to differ by 0.65 eV or more, the measured difference was typically a third of that, so a ranking of metals is the calculation's, and may not hold in real contacts. The 25 electron barriers that were calculated at 0.6 eV or less, with 1.5 eV or more for holes, were 0.5 eV too low on average. About a fifth of the library was added after this comparison: most of its magnets, ordered alloys and semimetals, every crystal of over 24 atoms, and those with Pr, Nd or a noble gas. Eleven electron barriers with those metals, seven of them Cr's, were then 0.77 eV off, or 0.43 without Cr on BN, which was 2.2 eV too low. Three more were stopped unfinished.", "properties": {"electron barrier": {"bar": "missed, with an error in a change of substrate of 0.63 eV, against a bar of 0.40 and 1.31 for predicting no change", "least_change_taken_as_resolved": "0.65 eV"}, "hole barrier": {"bar": "missed, with an error in a change of substrate of 0.80 eV, against a bar of 0.40 and 1.71 for predicting no change", "least_change_taken_as_resolved": "0.8 eV"}}, "failed": {"a barrier's change between two metals on one substrate": "an error of 0.44 eV, against a bar of 0.40 and 0.38 for predicting no change", "work of separation": "an error in a change of 1.04 J/m², against a bar of 0.45 and 0.54 for predicting no change"}}, "known_limit": "Against measurements of liquid metals on crystals with a gap, this method's works of separation did worse than predicting no change. They are those of ideal, clean faces, and can be many times the measured ones, above all on diamond, SiC and nitrides. Our DFT code often warns that a k-mesh, which is shifted off Γ, lacks the crystal's symmetry. For 107 bulk crystals with that warning, the HSE06 gaps were within 0.1 eV of VASP's. Its effect on the slabs is untested.", "warnings": ["Nothing tests how far the two crystals would react in time, or whether this interface could be grown. Other faces, endings or oxygen contents can give very different values."], "substrate": {"formula": "Si2CN4", "space_group": "Aea2", "lattice_lengths_A": [5.447, 13.937, 4.835], "face": "(100)", "cells_in_the_ending": 1, "outer_planes_before_relaxing": "SiN, CN₂ at 0.7 Å, SiN at 1.3 Å, SiN at 2.8 Å", "on_the_relaxed_bare_face": "each element's outermost atom lies at a depth of 0.0 Å for N, 0.4 Å for C and 0.5 Å for Si", "hse06_gap_eV": 5.77, "r2scan_rvv10_gap_without_spin_orbit_coupling_eV": 4.9, "spin_orbit_coupling_included": false, "bare_ionisation_energy_eV": 7.69, "bare_electron_affinity_eV": 1.92}, "film": {"formula": "TiH2", "space_group": "I4/mmm", "lattice_lengths_A": [3.194, 3.194, 4.168], "face": "(112)", "cells_in_the_ending": 1, "outer_planes_before_relaxing": "TiH₂, TiH₂ at 1.5 Å", "on_the_relaxed_bare_face": "each element's outermost atom lies at a depth of 0.0 Å for H and 0.4 Å for Ti", "note": "The lattice lengths are the unstrained crystal's, and the bare levels the strained film's.", "bare_work_function_eV": 3.25}, "fit": "5 cells of TiH₂(112) on 2 of Si₂CN₄(100), with [20-1] along [011], in 67.4 Å² and 203 atoms; the film is strained by +1.4% and −4.3% in the plane and +0.6% along its normal", "values": {"electron_barrier_eV": 2.78, "hole_barrier_eV": 2.99, "work_of_separation_J_per_m2": 1.65, "shortest_distance_across_A": 1.94, "interface_dipole_eV": -1.45}, "standard_errors": {}, "definitions": {"electron_barrier_eV": "The substrate's conduction edge less the Fermi level.", "hole_barrier_eV": "The Fermi level less the substrate's valence edge.", "work_of_separation_J_per_m2": "The energy to part the interface into two relaxed slabs, with the film still strained.", "shortest_distance_across_A": "The shortest distance between an atom of the substrate and one of the film.", "interface_dipole_eV": "How far joining raises the film's levels against the substrate's, from where a common vacuum level puts them."}, "search": ["the learned potential PET-MAD, with D3's dispersion, relaxed 32 placings, and has a work of separation of 1.70 J/m² for this one", "Si₂CN₄ ends, before relaxing and in one cell of its face, in SiN, CN₂ at 0.7 Å, SiN at 1.3 Å, SiN at 2.8 Å", "TiH₂ ends, before relaxing and in one cell of its face, in TiH₂, TiH₂ at 1.5 Å"], "other_endings": [], "bonding": "shortest distance across 1.94 Å (Ti–N, the film's atom first); contacts within 1.17 times their covalent radii and 0.7 Å of both atoms' shortest: Ti–N 7.4 per nm² at 1.94–2.34 Å, Ti–Si 1.5 per nm² at 2.66 Å", "structure": {"cell_A": [[-2.418, 6.968, 0.0], [-9.67, 0.0, 0.0], [0.0, 0.0, 43.2]], "symbols": "N Si N C N Si N N Si N C N Si N N Si N C N Si N N Si N C N Si N N Si N C N Si N N Si N C N Si N N Si N C N Si N N Si N C N Si N N Si N C N Si N N Si N C N Si N N Si N C N Si N N Si N C N Si N N Si N C N Si N N Si N C N Si N Ti H H Ti H H Ti H H Ti H H Ti H H Ti H H Ti H H Ti H H Ti H H Ti H H Ti H H Ti H H Ti H H Ti H H Ti H H Ti H H Ti H H Ti H H Ti H H Ti H H Ti H H Ti H H Ti H H Ti H H Ti H H Ti H H Ti H H Ti H H Ti H H Ti H H Ti H H Ti H H Ti H H Ti H H Ti H H", "substrate_atoms": 98, "positions_from_the_learned_potential_A": [[-10.4, 2.68, 7.3], [-2.22, 2.33, 7.79], [-2.95, 0.84, 7.73], [-5.12, 6.6, 7.76], [-9.82, 5.42, 7.79], [-9.69, 3.79, 8.32], [-3.17, 3.5, 8.59], [-10.41, 3.74, 9.93], [-2.42, 4.1, 10.05], [-2.69, 5.76, 10.23], [-2.63, 6.93, 10.53], [-9.9, 1.13, 10.82], [-9.67, 2.79, 11.16], [-3.16, 3.19, 11.32], [-10.41, 3.17, 12.67], [-2.41, 2.82, 12.82], [-2.69, 1.2, 13.21], [-2.66, 0.0, 13.35], [-9.94, 5.77, 13.49], [-9.66, 4.15, 13.88], [-3.15, 3.8, 14.03], [-10.41, 3.8, 15.39], [-2.41, 4.15, 15.55], [-2.69, 5.77, 15.93], [-0.24, 0.0, 16.07], [-9.94, 1.2, 16.21], [-9.66, 2.82, 16.6], [-3.15, 3.17, 16.75], [-10.41, 3.17, 18.12], [-2.41, 2.82, 18.27], [-2.69, 1.2, 18.66], [-2.66, 0.0, 18.8], [-9.94, 5.77, 18.94], [-9.66, 4.15, 19.32], [-3.15, 3.8, 19.48], [-10.41, 3.78, 20.83], [-2.41, 4.18, 20.97], [-2.66, 5.81, 21.37], [-0.23, 0.02, 21.6], [-9.95, 1.19, 21.89], [-9.66, 2.85, 22.06], [-3.17, 3.2, 22.19], [-10.4, 3.39, 23.53], [-2.39, 3.08, 23.7], [-2.68, 1.52, 24.44], [-2.65, 0.29, 24.39], [-9.69, 6.14, 23.65], [-9.73, 4.62, 24.57], [-3.13, 4.08, 24.87], [-5.57, 2.68, 7.3], [-7.06, 2.33, 7.79], [-7.78, 0.84, 7.73], [-9.96, 6.6, 7.76], [-4.99, 5.42, 7.79], [-4.86, 3.79, 8.32], [-8.01, 3.5, 8.59], [-5.57, 3.74, 9.93], [-7.25, 4.1, 10.05], [-7.52, 5.76, 10.23], [-7.47, 6.93, 10.53], [-5.06, 1.13, 10.82], [-4.83, 2.79, 11.16], [-8.0, 3.19, 11.32], [-5.57, 3.17, 12.67], [-7.25, 2.82, 12.82], [-7.53, 1.2, 13.21], [-7.5, 0.0, 13.35], [-5.11, 5.77, 13.49], [-4.83, 4.15, 13.88], [-7.99, 3.8, 14.03], [-5.57, 3.8, 15.39], [-7.25, 4.15, 15.55], [-7.53, 5.77, 15.93], [-5.08, 0.0, 16.07], [-5.11, 1.2, 16.21], [-4.83, 2.82, 16.6], [-7.99, 3.17, 16.75], [-5.57, 3.17, 18.12], [-7.25, 2.82, 18.27], [-7.53, 1.2, 18.66], [-7.5, 0.0, 18.8], [-5.11, 5.77, 18.94], [-4.83, 4.15, 19.32], [-7.99, 3.8, 19.48], [-5.57, 3.78, 20.85], [-7.24, 4.19, 20.97], [-7.45, 5.83, 21.35], [-5.06, 0.03, 21.64], [-5.13, 1.19, 21.98], [-4.86, 2.86, 22.13], [-7.97, 3.18, 22.18], [-5.6, 3.37, 23.65], [-7.31, 3.06, 23.76], [-7.7, 1.45, 24.42], [-7.45, 0.31, 23.99], [-5.14, 6.07, 24.45], [-4.83, 4.36, 24.87], [-8.07, 4.17, 24.78], [-8.6, 0.94, 35.47], [-2.89, 6.88, 35.89], [-2.7, 0.58, 35.9], [-1.58, 0.26, 34.3], [-2.15, 2.01, 34.15], [-9.72, 1.3, 34.15], [-8.59, 0.99, 32.69], [-2.95, 6.94, 32.71], [-2.62, 0.61, 32.72], [-1.55, 0.38, 31.17], [-2.18, 2.15, 31.17], [-9.62, 1.4, 31.17], [-8.55, 1.13, 29.65], [-0.47, 0.1, 29.62], [-2.56, 0.75, 29.6], [-1.47, 0.41, 28.03], [-2.18, 2.17, 28.05], [-9.59, 1.43, 28.1], [-8.51, 1.18, 26.61], [-0.38, 0.06, 26.34], [-2.71, 0.77, 26.69], [-3.28, 2.33, 35.47], [-4.83, 1.3, 35.89], [-7.05, 1.97, 35.9], [-5.93, 1.65, 34.3], [-6.5, 3.4, 34.15], [-4.4, 2.69, 34.15], [-3.27, 2.39, 32.69], [-4.88, 1.37, 32.71], [-6.97, 2.01, 32.72], [-5.9, 1.78, 31.17], [-6.53, 3.54, 31.17], [-4.3, 2.8, 31.17], [-3.24, 2.51, 29.61], [-4.85, 1.52, 29.63], [-6.95, 2.15, 29.63], [-5.91, 1.91, 28.05], [-6.51, 3.66, 28.12], [-4.3, 2.83, 28.05], [-3.23, 2.55, 26.47], [-4.87, 1.52, 26.42], [-7.02, 2.32, 26.59], [-7.63, 3.73, 35.47], [-9.18, 2.7, 35.89], [-1.73, 3.37, 35.9], [-10.29, 3.05, 34.3], [-10.85, 4.79, 34.15], [-8.76, 4.09, 34.15], [-7.62, 3.78, 32.69], [-9.23, 2.76, 32.71], [-1.65, 3.4, 32.72], [-10.25, 3.17, 31.17], [-10.88, 4.94, 31.17], [-8.66, 4.19, 31.17], [-7.57, 3.93, 29.67], [-9.16, 2.89, 29.65], [-1.65, 3.53, 29.64], [-10.25, 3.18, 28.1], [-10.88, 4.95, 28.06], [-8.74, 4.3, 28.21], [-7.7, 4.07, 26.7], [-9.19, 2.91, 26.62], [-1.54, 3.39, 26.53], [-2.31, 5.12, 35.47], [-3.86, 4.09, 35.89], [-6.08, 4.76, 35.9], [-4.97, 4.44, 34.3], [-5.53, 6.19, 34.15], [-3.44, 5.48, 34.15], [-2.3, 5.17, 32.69], [-3.91, 4.16, 32.71], [-6.01, 4.8, 32.72], [-4.93, 4.56, 31.17], [-5.56, 6.33, 31.17], [-3.34, 5.58, 31.17], [-2.29, 5.3, 29.62], [-3.89, 4.28, 29.57], [-5.96, 4.93, 29.61], [-4.91, 4.61, 27.96], [-5.48, 6.37, 28.2], [-3.27, 5.66, 28.03], [-2.11, 5.18, 26.4], [-3.36, 4.15, 27.18], [-6.13, 5.08, 26.6], [-6.66, 6.51, 35.47], [-8.21, 5.48, 35.89], [-10.43, 6.16, 35.9], [-9.32, 5.84, 34.3], [-7.46, 0.61, 34.15], [-7.79, 6.87, 34.15], [-6.65, 6.57, 32.69], [-8.26, 5.55, 32.71], [-10.36, 6.19, 32.72], [-9.29, 5.96, 31.17], [-7.5, 0.75, 31.17], [-5.27, 0.01, 31.17], [-6.6, 6.72, 29.67], [-8.22, 5.69, 29.65], [-10.38, 6.32, 29.66], [-9.34, 6.06, 28.11], [-7.48, 0.87, 28.1], [-5.38, 0.15, 28.29], [-6.69, 6.79, 26.93], [-8.26, 5.87, 26.6], [-10.32, 6.38, 26.5]], "relaxed_positions_A": [[-10.4, 2.68, 7.3], [-2.22, 2.33, 7.79], [-2.95, 0.84, 7.73], [-5.12, 6.6, 7.76], [-9.82, 5.42, 7.79], [-9.69, 3.79, 8.32], [-3.17, 3.5, 8.59], [-10.41, 3.74, 9.93], [-2.42, 4.1, 10.05], [-2.69, 5.76, 10.23], [-2.63, 6.93, 10.53], [-9.9, 1.13, 10.82], [-9.67, 2.79, 11.16], [-3.16, 3.19, 11.32], [-10.41, 3.17, 12.67], [-2.41, 2.82, 12.82], [-2.69, 1.2, 13.21], [-2.66, 0.0, 13.35], [-9.94, 5.77, 13.49], [-9.66, 4.15, 13.88], [-3.15, 3.8, 14.03], [-10.41, 3.8, 15.39], [-2.41, 4.15, 15.55], [-2.69, 5.77, 15.93], [-0.24, 0.0, 16.07], [-9.94, 1.2, 16.21], [-9.66, 2.82, 16.6], [-3.15, 3.17, 16.75], [-10.41, 3.17, 18.12], [-2.41, 2.82, 18.27], [-2.69, 1.2, 18.66], [-2.66, 0.0, 18.8], [-9.94, 5.77, 18.94], [-9.66, 4.15, 19.32], [-3.15, 3.8, 19.48], [-10.42, 3.79, 20.82], [-2.42, 4.19, 20.98], [-2.67, 5.83, 21.33], [-0.22, 0.04, 21.58], [-9.93, 1.21, 21.85], [-9.65, 2.88, 22.07], [-3.19, 3.23, 22.2], [-10.41, 3.4, 23.52], [-2.39, 3.06, 23.7], [-2.7, 1.51, 24.43], [-2.65, 0.27, 24.35], [-9.72, 6.19, 23.64], [-9.8, 4.66, 24.61], [-3.11, 4.04, 24.9], [-5.57, 2.68, 7.3], [-7.06, 2.33, 7.79], [-7.78, 0.84, 7.73], [-9.96, 6.6, 7.76], [-4.99, 5.42, 7.79], [-4.86, 3.79, 8.32], [-8.01, 3.5, 8.59], [-5.57, 3.74, 9.93], [-7.25, 4.1, 10.05], [-7.52, 5.76, 10.23], [-7.47, 6.93, 10.53], [-5.06, 1.13, 10.82], [-4.83, 2.79, 11.16], [-8.0, 3.19, 11.32], [-5.57, 3.17, 12.67], [-7.25, 2.82, 12.82], [-7.53, 1.2, 13.21], [-7.5, 0.0, 13.35], [-5.11, 5.77, 13.49], [-4.83, 4.15, 13.88], [-7.99, 3.8, 14.03], [-5.57, 3.8, 15.39], [-7.25, 4.15, 15.55], [-7.53, 5.77, 15.93], [-5.08, 0.0, 16.07], [-5.11, 1.2, 16.21], [-4.83, 2.82, 16.6], [-7.99, 3.17, 16.75], [-5.57, 3.17, 18.12], [-7.25, 2.82, 18.27], [-7.53, 1.2, 18.66], [-7.5, 0.0, 18.8], [-5.11, 5.77, 18.94], [-4.83, 4.15, 19.32], [-7.99, 3.8, 19.48], [-5.58, 3.81, 20.86], [-7.24, 4.22, 20.98], [-7.47, 5.88, 21.29], [-5.08, 0.08, 21.62], [-5.17, 1.23, 21.97], [-4.88, 2.91, 22.17], [-7.97, 3.24, 22.19], [-5.61, 3.39, 23.69], [-7.33, 3.11, 23.79], [-7.78, 1.5, 24.41], [-7.49, 0.36, 23.97], [-5.12, 6.05, 24.4], [-4.81, 4.37, 24.98], [-8.1, 4.21, 24.82], [-8.57, 0.93, 35.52], [-2.86, 6.87, 35.93], [-2.67, 0.57, 35.94], [-1.55, 0.25, 34.34], [-2.12, 2.0, 34.19], [-9.7, 1.29, 34.2], [-8.56, 0.98, 32.73], [-2.92, 6.93, 32.76], [-2.59, 0.6, 32.76], [-1.52, 0.37, 31.21], [-2.15, 2.14, 31.22], [-9.59, 1.39, 31.21], [-8.52, 1.1, 29.68], [-0.46, 0.06, 29.64], [-2.54, 0.7, 29.64], [-1.45, 0.36, 28.01], [-2.14, 2.15, 28.07], [-9.57, 1.41, 28.09], [-8.45, 1.15, 26.62], [-0.34, 0.03, 26.36], [-2.63, 0.72, 26.66], [-3.25, 2.32, 35.52], [-4.8, 1.29, 35.93], [-7.02, 1.96, 35.94], [-5.91, 1.65, 34.34], [-6.47, 3.39, 34.19], [-4.38, 2.68, 34.2], [-3.24, 2.38, 32.73], [-4.85, 1.36, 32.76], [-6.94, 2.0, 32.76], [-5.87, 1.77, 31.21], [-6.5, 3.53, 31.22], [-4.28, 2.79, 31.21], [-3.21, 2.46, 29.65], [-4.83, 1.48, 29.65], [-6.92, 2.13, 29.65], [-5.87, 1.86, 28.03], [-6.48, 3.61, 28.12], [-4.26, 2.8, 28.02], [-3.14, 2.5, 26.47], [-4.84, 1.52, 26.39], [-6.97, 2.28, 26.57], [-7.6, 3.72, 35.52], [-9.15, 2.69, 35.93], [-1.7, 3.36, 35.94], [-10.26, 3.04, 34.34], [-10.82, 4.79, 34.19], [-8.73, 4.08, 34.2], [-7.59, 3.77, 32.73], [-9.2, 2.75, 32.76], [-1.63, 3.39, 32.76], [-10.22, 3.16, 31.21], [-10.85, 4.93, 31.22], [-8.63, 4.18, 31.21], [-7.55, 3.91, 29.71], [-9.16, 2.86, 29.67], [-1.62, 3.49, 29.64], [-10.23, 3.16, 28.07], [-10.84, 4.93, 28.09], [-8.69, 4.26, 28.21], [-7.67, 4.03, 26.7], [-9.15, 2.85, 26.6], [-1.43, 3.34, 26.47], [-2.28, 5.11, 35.52], [-3.83, 4.08, 35.93], [-6.05, 4.75, 35.94], [-4.94, 4.43, 34.34], [-5.5, 6.18, 34.19], [-3.41, 5.47, 34.2], [-2.27, 5.16, 32.73], [-3.88, 4.15, 32.76], [-5.98, 4.79, 32.76], [-4.91, 4.55, 31.21], [-5.54, 6.32, 31.22], [-3.31, 5.57, 31.21], [-2.26, 5.26, 29.66], [-3.86, 4.24, 29.59], [-5.93, 4.89, 29.64], [-4.89, 4.57, 27.91], [-5.48, 6.34, 28.16], [-3.27, 5.61, 28.03], [-2.02, 5.13, 26.41], [-3.34, 4.11, 27.16], [-6.13, 5.06, 26.6], [-6.64, 6.5, 35.52], [-8.18, 5.47, 35.93], [-10.4, 6.15, 35.94], [-9.29, 5.83, 34.34], [-7.44, 0.6, 34.19], [-7.76, 6.86, 34.2], [-6.63, 6.56, 32.73], [-8.24, 5.54, 32.76], [-10.33, 6.18, 32.76], [-9.26, 5.95, 31.21], [-7.47, 0.74, 31.22], [-5.24, -0.0, 31.21], [-6.58, 6.67, 29.69], [-8.21, 5.67, 29.68], [-10.33, 6.29, 29.67], [-9.27, 6.03, 28.09], [-7.45, 0.82, 28.12], [-5.31, 0.11, 28.24], [-6.64, 6.78, 26.86], [-8.23, 5.83, 26.6], [-10.25, 6.35, 26.49]], "largest_force_eV_per_A": 0.079}, "run_times": ["structure search with the learned potential PET-MAD and D3 (203 atoms): 795 s on 16 vCPUs (AMD EPYC).", "r²SCAN+rVV10 potentials and edges of a bulk crystal in our DFT code (14 atoms): 5 s on 16 vCPUs (AMD EPYC).", "HSE06 band edges of a bulk crystal in our DFT code (14 atoms): 16 s on 16 vCPUs (AMD EPYC).", "r²SCAN+rVV10 relaxation of a slab in our DFT code, 3 runs (98 to 203 atoms): 54 to 242 s each on 16 vCPUs (Intel Xeon).", "r²SCAN+rVV10 single point of a slab in our DFT code, 3 runs (98 to 203 atoms): 78 to 236 s each on 16 vCPUs (AMD EPYC, Intel Xeon)."]}